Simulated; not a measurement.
{"formula": "Fr3SiSe3", "space_group": "C2/m", "property": "electric field gradients and quadrupole couplings", "method": {"name": "r²SCAN+rVV10", "program": "dft", "known_error": "In our tests on 74 crystals, 83 quadrupole couplings of various elements lay typically 10% from the measured ones, and within 25% four times in five, though small ones can be far off."}, "notes": ["The gradients are for atoms at rest. Vzz is the tensor's principal value of largest size. A site's number counts its element's sites in the structure's order.", "We haven't compared a gradient at Fr1, Fr2 and Fr3 with measurement, so the known error doesn't cover it.", "The values leave out spin–orbit coupling.", "The remaining notes are on the crystal's structure and ground state.", "Nearly all the compounds of Fr from which the hull is built are copies of like elements' compounds, so a missing competing phase is likelier than usual.", "The gap in r²SCAN+rVV10 is typically 20 to 30% too narrow, by our tests."], "caution": "Some of these results are doubtful; see the notes after them.", "values": {"sites": {"Fr1": {"Vzz_1e21_V_per_m2": -30.8, "asymmetry": 0.71, "Vzz_axis": "at 40° to its shortest bond (to Se)"}, "Fr2": {"Vzz_1e21_V_per_m2": -16.9, "asymmetry": 0.66, "Vzz_axis": "at 12° to its shortest bond (to Se)"}, "Fr3": {"Vzz_1e21_V_per_m2": 20.2, "asymmetry": 0.96, "Vzz_axis": "along b"}, "Si": {"Vzz_1e21_V_per_m2": -2.19, "asymmetry": 0.03}, "Se1": {"Vzz_1e21_V_per_m2": 28.4, "asymmetry": 0.08}, "Se2": {"Vzz_1e21_V_per_m2": 27.6, "asymmetry": 0.09}}}, "structure": {"cell": {"a": 9.714, "b": 14.049, "c": 8.904, "beta": 115.32}, "sites": [["Fr", "4e", 0.25, 0.25, 0], ["Fr", "4h", 0, 0.1718, 0.5], ["Fr", "4i", 0.269, 0, 0.3162], ["Si", "4i", 0.3958, 0, 0.86], ["Se", "4i", 0.1612, 0, 0.8656], ["Se", "8j", 0.0877, 0.367, 0.2817]], "relaxed_in": "r²SCAN+rVV10", "starting_structure": "a guess, made by putting other elements into another crystal's structure, with its cell estimated from like compounds, by learned potentials and a fit to DFT's volumes"}, "ground_state": {"method": "r²SCAN+rVV10", "program": "dft", "energy_above_hull_meV_per_atom": 0, "magnetic_order": "none"}, "notes_on_the_results": {"notes": ["Where the asymmetry is near 1, Vzz's sign and axis say little."]}, "run_times": {"this_property": ["r²SCAN+rVV10 single point with electric field gradients (14 atoms, 84 k-points): 21 s on 16 vCPUs (Intel Xeon)."]}}